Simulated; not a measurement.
{"property": "nucleation of a metal on a surface: a small cluster, flat against heaped", "metal": "Mo", "atoms": 6, "substrate": "Cu(100)", "series": ["Mo clusters on Cu(100), by the number of atoms", "Clusters of 6 atoms on Cu(100), by the metal", "Clusters of 6 Mo atoms, by the substrate"], "slab": "The slab was cut from the bulk crystal, and its lowest 32 atoms are held. Its cell has 80 atoms.", "method": "Plane-wave PAW DFT, with a dipole correction, a 3×3 k-mesh and 0.15 eV of Gaussian smearing, from which the energies are extrapolated to none. r²SCAN+rVV10 (cutoff 450 eV) chose the structures. RPBE (420 eV) and PBEsol (420 eV) relaxed those again wherever they give a value, with no wider search. Each of these has its own lattice constant. In the DFT code each final energy had a search for lower electronic states with collinear spins, which doesn't try every magnetic order. There is no spin–orbit, zero-point or thermal term, and no vibrations were calculated. The free atom is in each method's lowest state, which needn't be the real atom's.", "search": "The learned potentials PET-MAD-S v1.6.0 and PET-OMat-S v1.0.0 (with D3) relaxed 240 random, grown and altered starts, and any that split or came within 4.3 Å of its periodic image was dropped. r²SCAN+rVV10 at 450 eV on a 2×2 k-mesh shifted off Γ began to relax 15 of their low structures, and went on with 6, of which 4 had the full settings. A potential also chose some of the relaxations' steps, but every structure here ends on DFT's own forces (at most 0.06 eV/Å, or 0.08 in the other relaxed methods).", "definitions": "A cluster is heaped if an atom sits on top of others, or stands over 1.2 Å above one and clearly further from the slab, so an upright one counts. Any other is called flat, and can be tilted, puckered or even three-dimensional. Either may be a saddle. One under which a bond of the slab has parted counts apart, as reacted. Reactions, alloying and defects weren't searched for. But for their difference, the energies are of the lower of flat and heaped, and a positive binding is a gain.", "known_errors": "This method missed our own marks against measurements. In r²SCAN+rVV10, dimers' binding on metals had a median error of 47% (0.09 eV; always guessing the measured median gives 34%), too strong in 6 of 14, with the right sign in 10 of 11 changes over 0.1 eV. Lone atoms' binding, nearly all on metals, had a median error of 26% (0.53 eV; always guessing the measured median gives 15%), too strong in 21 of 26, with the right sign in 48 of 62 changes over 0.1 eV. Whether the flat cluster of six is the lower gave the observed wetting in 50 of 59 pairs, and wrongly said 'wets' in 9 and 'does not wet' in 0, while guessing that metals alone are wetted gets 50. No nitride, silica or passivated face was among these. A search of twice the effort from another seed, on 25 random pairs of this sort, ended over 0.1 eV lower for 8 of 129 structures and as much higher for 1 (by at most 1.2 eV, or 11% of that one's binding against free atoms). It found 6 forms that the first hadn't, and missed 3. With a denser mesh (and a metal one layer thicker) or a wider sheet, the binding per atom of 12 clusters of four against free atoms moved by at most 0.09 eV (2%). Heaped less flat moved by at most 0.11 eV (10% of its mean size), but for one case whose new search missed the lowest heap, by 2.0 eV.", "doubts": ["Some of these results are doubtful; see the notes after them."], "energies_eV": {"heaped less flat, for the whole cluster (positive if flat is lower)": {"r²SCAN+rVV10": 1.26, "RPBE": 0.95, "PBEsol": 1.26}, "binding per atom, against lone adatoms": {"r²SCAN+rVV10": 1.67, "RPBE": 1.93, "PBEsol": 2.33}, "binding of the last atom, against a lone adatom": {"r²SCAN+rVV10": 2.6, "RPBE": 2.6, "PBEsol": 3.25}, "energy per atom over the bulk metal": {"r²SCAN+rVV10": 1.65, "RPBE": 1.55, "PBEsol": 1.63}, "binding per atom, against free atoms": {"r²SCAN+rVV10": 4.34, "RPBE": 4.1, "PBEsol": 5.49}, "binding against two clusters, of 4 and 2 atoms": {"r²SCAN+rVV10": 1.62, "RPBE": 1.51, "PBEsol": 1.75}, "binding against two clusters, of 3 and 3 atoms": {"r²SCAN+rVV10": 2.58, "RPBE": 2.41, "PBEsol": 2.7}}, "agreement_on_the_sign": {"heaped less flat, for the whole cluster (positive if flat is lower)": "all 3 methods agree", "binding per atom, against lone adatoms": "all 3 methods agree"}, "reacted_over_the_lowest_intact_in_r²SCAN+rVV10_eV": -0.03, "structures_in_r²SCAN+rVV10": {"surface_cell_ang": [[10.07, 0.0], [0.0, 10.07]], "flat": {"shape": "planar", "raised_atoms": 0, "distances_between_neighbours_ang": [2.16, 2.16, 2.33, 2.49, 2.49, 2.54, 2.54, 2.91, 2.91], "each_atom's_nearest_in_the_slab_ang": ["Cu 2.61, Cu 2.61, Cu 2.96, Cu 2.96", "Cu 2.56, Cu 2.63, Cu 2.83, Cu 2.85", "Cu 2.59, Cu 2.64, Cu 2.66, Cu 2.70", "Cu 2.56, Cu 2.63, Cu 2.83, Cu 2.85", "Cu 2.59, Cu 2.64, Cu 2.66, Cu 2.70", "Cu 2.56, Cu 2.56, Cu 2.87, Cu 2.87"], "heights_over_the_clean_slab's_highest_atom_but_H_ang": [2.09, 2.03, 1.96, 2.03, 1.96, 1.99], "largest_move_of_a_slab_atom_but_H_ang": 0.1, "bader_charge_e": 1.08, "atoms'_Hirshfeld_moments_muB": [0.0, 0.0, 0.0, 0.0, 0.0, 0.0], "moment_of_the_cell_muB": 0.0, "work_function_eV": 3.85, "binding_within_the_cluster_lifted_off_and_frozen_eV": 12.87, "binding_of_that_frozen_cluster_to_the_slab_eV": 13.15, "distance_to_its_periodic_image_ang": 5.1, "atoms_from_its_middle_ang": ["Mo -0.77 0.00 0.08", "Mo 0.88 -2.39 0.02", "Mo -1.28 -2.48 -0.05", "Mo 0.88 2.39 0.02", "Mo -1.28 2.48 -0.05", "Mo 1.56 0.00 -0.02"], "nearest_slab_atoms_ang": ["Cu 2.53 1.31 -2.00", "Cu 2.53 -1.31 -2.00", "Cu -0.01 -1.24 -2.09", "Cu -0.01 1.24 -2.09", "Cu -2.56 1.23 -1.92", "Cu -2.56 -1.23 -1.92", "Cu -0.06 -3.82 -1.98", "Cu -0.06 3.82 -1.98", "Cu -2.59 3.78 -1.96", "Cu -2.59 -3.78 -1.96", "Cu 2.44 -3.79 -1.92", "Cu 2.44 3.79 -1.92"]}, "heaped": {"shape": "three-dimensional", "raised_atoms": 1, "distances_between_neighbours_ang": [2.3, 2.33, 2.34, 2.36, 2.36, 2.39, 2.68, 2.71, 2.74, 2.75], "each_atom's_nearest_in_the_slab_ang": ["Cu 2.53, Cu 2.74", "Cu 2.47, Cu 2.63", "Cu 2.61, Cu 2.68, Cu 2.73, Cu 2.77", "Cu 2.55, Cu 2.66, Cu 2.70, Cu 2.82", "Cu 2.63, Cu 2.63, Cu 2.65, Cu 2.65", "Cu 3.51"], "heights_over_the_clean_slab's_highest_atom_but_H_ang": [2.26, 2.1, 2.0, 2.0, 1.93, 3.58], "largest_move_of_a_slab_atom_but_H_ang": 0.24, "bader_charge_e": 1.18, "atoms'_Hirshfeld_moments_muB": [0.2, -0.1, 0.4, 0.3, -0.1, 0.2], "moment_of_the_cell_muB": 1.1, "work_function_eV": 3.6, "binding_within_the_cluster_lifted_off_and_frozen_eV": 13.14, "binding_of_that_frozen_cluster_to_the_slab_eV": 11.62, "distance_to_its_periodic_image_ang": 6.2, "atoms_from_its_middle_ang": ["Mo 0.33 -1.95 -0.05", "Mo 2.07 -0.46 -0.21", "Mo 1.07 1.67 -0.31", "Mo -1.59 1.34 -0.31", "Mo -1.79 -0.98 -0.38", "Mo -0.08 0.39 1.27"], "nearest_slab_atoms_ang": ["Cu 2.09 0.49 -2.49", "Cu -0.61 -2.27 -2.38", "Cu -0.33 0.24 -2.23", "Cu 2.06 2.99 -2.33", "Cu -3.10 0.33 -2.25", "Cu 1.92 -2.11 -2.26", "Cu -3.14 -2.20 -2.29", "Cu -0.46 2.88 -2.23", "Cu -3.00 2.86 -2.23", "Cu 4.50 0.37 -2.23"]}, "reacted": {"shape": "three-dimensional", "distances_between_neighbours_ang": [2.21, 2.34, 2.35, 2.45, 2.46, 2.5, 2.51, 2.75, 2.76, 2.85, 2.98, 2.98], "each_atom's_nearest_in_the_slab_ang": ["Cu 2.57", "Cu 2.53, Cu 2.63", "Cu 2.55, Cu 2.60, Cu 2.60, Cu 2.66, Cu 2.77, Cu 2.77", "Cu 2.62, Cu 2.68, Cu 2.70, Cu 2.77", "Cu 2.53, Cu 2.62", "Cu 2.62, Cu 2.68, Cu 2.70, Cu 2.77"], "heights_over_the_clean_slab's_highest_atom_but_H_ang": [3.31, 2.14, 0.46, 1.97, 2.14, 1.97], "slab_bonds_parted": {"Cu–Cu": 6}, "largest_move_of_a_slab_atom_but_H_ang": 2.61, "bader_charge_e": 1.49, "atoms'_Hirshfeld_moments_muB": [0.0, 0.0, 0.0, 0.0, 0.0, 0.0], "moment_of_the_cell_muB": 0.0, "work_function_eV": 3.77, "distance_to_its_periodic_image_ang": 6.3, "atoms_from_its_middle_ang": ["Mo 0.50 0.51 1.31", "Mo -1.86 -0.30 0.14", "Mo 0.47 0.47 -1.54", "Mo 1.95 -0.77 -0.02", "Mo -0.30 -1.86 0.14", "Mo -0.77 1.95 -0.03"], "nearest_slab_atoms_ang": ["Cu -2.04 0.81 -2.12", "Cu 0.82 -2.04 -2.12", "Cu 2.00 2.00 -0.17", "Cu -1.85 3.30 -1.99", "Cu 3.31 -1.85 -1.99", "Cu -1.77 -1.78 -2.03", "Cu -0.56 -0.56 -3.77", "Cu 3.22 0.67 -1.89", "Cu 0.68 3.21 -1.89", "Cu -0.57 1.95 -3.73", "Cu 1.96 -0.58 -3.73", "Cu 1.90 1.89 -3.65"]}}, "lone_adatom": {"binding_against_the_free_atom_eV": {"r²SCAN+rVV10": 2.67, "RPBE": 2.18, "PBEsol": 3.16}, "in_r²SCAN+rVV10": {"each_atom's_nearest_in_the_slab_ang": ["Cu 2.60, Cu 2.60, Cu 2.60, Cu 2.60"], "heights_over_the_clean_slab's_highest_atom_but_H_ang": [1.88], "largest_move_of_a_slab_atom_but_H_ang": 0.04, "bader_charge_e": 0.36, "atoms'_Hirshfeld_moments_muB": [4.0], "moment_of_the_cell_muB": 4.5, "work_function_eV": 4.07}}, "free_atom's_unpaired_electrons": {"r²SCAN+rVV10": 6.0, "RPBE": 6.0, "PBEsol": 6.0}, "bulk_metal_cohesive_energy_eV": {"r²SCAN+rVV10": 5.99, "RPBE": 5.65, "PBEsol": 7.12}, "clean_slab_in_r²SCAN+rVV10": {"work_function_eV": 4.6}, "other_runs": "Those of the lone adatom, the clean slab and the other references are in this pair's record of two atoms, and each smaller cluster's in its own.", "notes_on_the_results": {"doubts": ["With 5 Mo a reacted structure lies lower in r²SCAN+rVV10, so the intact ones that the energies use are only metastable.", "The program questioned the state or energy of the flat cluster of 5 in r²SCAN+rVV10 (unconfirmed_state)."]}, "run_times": ["search for a cluster's structures on the learned potential PET-MAD-S v1.6.0 (86 atoms): 1,116 s on 8 vCPUs (AMD EPYC).", "search for a cluster's structures on the learned potential PET-OMat-S v1.0.0 (86 atoms): 785 s on 8 vCPUs (AMD EPYC).", "r²SCAN+rVV10 points of a first look at a cluster (first steps chosen on PET-MAD-S v1.6.0, corrected to them), in the DFT code, 11 runs (86 atoms): 344 to 1,769 s each on 8 vCPUs (AMD EPYC, Intel Xeon).", "r²SCAN+rVV10 points of a first look at a cluster (first steps chosen on PET-OMat-S v1.0.0, corrected to them), in the DFT code, 4 runs (86 atoms): 580 to 1,505 s each on 8 vCPUs (AMD EPYC, Intel Xeon).", "r²SCAN+rVV10 points that relax a cluster (first steps chosen on PET-MAD-S v1.6.0, corrected to them), in the DFT code, 3 runs (86 atoms): 867 to 972 s each on 8 vCPUs (AMD EPYC, Intel Xeon).", "r²SCAN+rVV10 points that relax a cluster (first steps chosen on PET-OMat-S v1.0.0, corrected to them), in the DFT code, 3 runs (86 atoms): 199 to 4,398 s each on 8 vCPUs (AMD EPYC, Intel Xeon).", "r²SCAN+rVV10 points that relax a cluster, with the search for lower states (first steps chosen on PET-MAD-S v1.6.0, corrected to them), in the DFT code, 2 runs (86 atoms): 1,543 to 4,410 s each on 16 vCPUs (AMD EPYC).", "r²SCAN+rVV10 points that relax a cluster, with the search for lower states (first steps chosen on PET-OMat-S v1.0.0, corrected to them), in the DFT code, 2 runs (86 atoms): 882 to 1,954 s each on 16 vCPUs (AMD EPYC).", "RPBE points that relax a cluster, with the search for lower states (first steps chosen on PET-MAD-S v1.6.0, corrected to them), in the DFT code, 2 runs (86 atoms): 1,021 to 1,399 s each on 16 vCPUs (AMD EPYC, Intel Xeon).", "PBEsol points that relax a cluster, with the search for lower states (first steps chosen on PET-MAD-S v1.6.0, corrected to them), in the DFT code, 2 runs (86 atoms): 426 to 1,172 s each on 16 vCPUs (AMD EPYC, Intel Xeon).", "r²SCAN+rVV10 single points of a cluster lifted off its slab, with the search for lower states, in the DFT code, 2 runs (6 atoms): 124 to 685 s each on 8 vCPUs (AMD EPYC, Intel Xeon)."]}